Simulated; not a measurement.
{"formula": "Fr2Ag2SeS", "space_group": "P2_1/m", "property": "orbital make-up of the electronic states", "method": {"name": "r²SCAN+rVV10, with Löwdin's projections of the states", "program": "our DFT code", "known_error": "In our tests on 61 crystals, our DFT code and VASP agreed within 0.05 eV on a centre and 1 point on a share nine times in ten, but another choice of orbitals often changes a share by 10 to 60% of itself, and typically moves a centre by 0.1 eV, or by 0.3 for an early metal's d and 0.7 for a metal's p."}, "notes": ["Our DFT code projects the states on free atoms' orbitals, made orthogonal by Löwdin's method, and our own script averages over energy, so counts and shares are approximate.", "A shell's centre is the mean energy of the middle 80% of its filled states, over all its element's atoms, and its marks are the means around their 10% and 90% points. Its count includes its share of the bonds, so a formally empty shell has one too.", "Energies are from the valence-band top, and states are counted down to −12 eV, or −17 for Se 4p and S 3p. A shell may have gaps between its marks, so its centre is a mean and needn't be a level. Weight in a distant band can pull a mark far out, and the centre too.", "The shares of the highest filled and the lowest empty state are means over any states that are degenerate with them. Those within 0.3 eV can differ, since a flatter band nearby can outweigh that state.", "These states are calculated without spin–orbit coupling, which would split Se 4p.", "The remaining notes are on the crystal's structure and ground state.", "Nearly all the compounds of Fr from which the hull is built are copies of like elements' compounds, so a missing competing phase is likelier than usual.", "r²SCAN+rVV10 puts Cu's and Ag's filled d levels too high, so such a compound's gap is typically 0.6 to 1.1 eV too narrow, and can close."], "caution": "Some of these results are doubtful; see the notes after them.", "values": {"filled_shells": {"Ag 4d": {"electrons_per_atom": 9.8, "centre_eV": -3.37, "lower_mark_eV": -4.3, "upper_mark_eV": -2.1}, "Se 4p": {"electrons_per_atom": 5.1, "centre_eV": -1.28, "lower_mark_eV": -4.2, "upper_mark_eV": -0.2}, "S 3p": {"electrons_per_atom": 5.1, "centre_eV": -1.52, "lower_mark_eV": -4.4, "upper_mark_eV": -0.2}}, "shares_within_0.3_eV_of_the_valence_band_top_percent": {"Se 4p": 40, "S 3p": 31, "Ag 4d": 19, "the rest": 9}, "shares_within_0.3_eV_of_the_conduction_band_bottom_percent": {"Ag 4d": 7, "Se 4p": 7, "S 3p": 5, "the rest": 80}, "shares_of_the_highest_filled_state_percent": {"Ag 4d": 33, "Se 4p": 32, "S 3p": 18, "the rest": 17}, "shares_of_the_lowest_empty_state_percent": {"Ag 4d": 9, "Se 4p": 6, "S 3p": 4, "the rest": 80}}, "structure": {"cell": {"a": 7.262, "b": 5.966, "c": 11.311, "beta": 90.68}, "sites": [["Fr", "2e", 0.0582, 0.25, 0.6885], ["Fr", "2e", 0.4345, 0.25, 0.173], ["Ag", "2a", 0, 0, 0], ["Ag", "2d", 0.5, 0, 0.5], ["Se", "2e", 0.7506, 0.25, 0.436], ["S", "2e", 0.7618, 0.25, 0.9459]], "relaxed_in": "r²SCAN+rVV10", "starting_structure": "a guess, made by putting other elements into another crystal's structure, with its cell estimated from like compounds, by learned potentials and a fit to DFT's volumes"}, "ground_state": {"method": "r²SCAN+rVV10", "program": "our DFT code", "energy_above_hull_meV_per_atom": 26, "magnetic_order": "none"}, "notes_on_the_results": {"notes": ["The rest of the states lies in shells that aren't named, such as most elements' outer s, or in no orbital, as between the atoms. At the conduction-band bottom it is so large that the named shells are a poor description. Most metals' empty p shells aren't projected on, so their neighbours' counts and shares take in part of that weight.", "The remaining notes are on the crystal's structure and ground state.", "The crystal's relaxation moved far from the starting structure."]}, "run_times": {"this_property": ["Our DFT code, r²SCAN+rVV10 single point with density of states (12 atoms, 60 k-points, 400-point k-mesh for the density of states): 78 s on 16 vCPUs (Intel Xeon)."]}}